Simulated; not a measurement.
{"formula": "Ac(HF)(BF4)2F", "space_group": "P2_1/m", "property": "orbital make-up of the electronic states", "method": {"name": "r²SCAN, with Löwdin's projections of the states", "program": "our DFT code", "known_error": "In our tests on 61 crystals, our DFT code and VASP agreed within 0.05 eV on a centre and 1 point on a share nine times in ten, but another choice of orbitals often changes a share by 10 to 60% of itself, and typically moves a centre by 0.1 eV, or by 0.3 for an early metal's d and 0.7 for a metal's p."}, "notes": ["Our DFT code projects the states on free atoms' orbitals, made orthogonal by Löwdin's method, and our own script averages over energy, so counts and shares are approximate.", "A shell's centre is the mean energy of the middle 80% of its filled states, over all its element's atoms, and its marks are the means around their 10% and 90% points. Its count includes its share of the bonds, so a formally empty shell has one too.", "What a shell has below the lowest energy that is counted, as in the 2s bands of N, O and F, is left out, so its count can be short.", "Energies are from the valence-band top, and states are counted down to −12 eV. A shell may have gaps between its marks, so its centre is a mean and needn't be a level. Weight in a distant band can pull a mark far out, and the centre too.", "The shares of the highest filled and the lowest empty state are means over any states that are degenerate with them. Those within 0.3 eV can differ, since a flatter band nearby can outweigh that state.", "The d shell of Ac is wide enough to take in part of the neighbours' states, so its weight in the filled states can be too high.", "The f shell of Ac is empty in the free atom, so its count is mixed in from other states, and its weight in the filled states depends much on the projection.", "The values leave out spin–orbit coupling.", "The remaining notes are on the crystal's structure and ground state.", "The gap of a halide in r²SCAN is typically 25 to 35% too narrow, by our tests."], "caution": "Some of these results are doubtful; see the notes after them.", "structure": {"cell": {"a": 7.436, "b": 6.179, "c": 8.927, "beta": 112.6}, "sites": [["Ac", "2e", 0.2385, 0.25, 0.1603], ["B", "2e", 0.4226, 0.25, 0.8088], ["B", "2e", 0.7403, 0.25, 0.5488], ["H", "2e", 0.9474, 0.25, 0.3734], ["F", "2a", 0, 0, 0], ["F", "2e", 0.2868, 0.25, 0.8847], ["F", "2e", 0.3326, 0.25, 0.6444], ["F", "2e", 0.5872, 0.25, 0.3964], ["F", "2e", 0.9183, 0.25, 0.5302], ["F", "2e", 0.9589, 0.25, 0.2697], ["F", "4f", 0.2723, 0.5653, 0.3647], ["F", "4f", 0.4569, 0.5652, 0.1356]], "relaxed_in": "r²SCAN", "starting_structure": "a guess, made by putting other elements into another crystal's structure, and relaxing or resizing it with learned potentials"}, "values": {"filled_shells": {"Ac 6d": {"electrons_per_atom": 0.8, "centre_eV": -2.55, "lower_mark_eV": -5.6, "upper_mark_eV": -0.6}, "Ac 5f": {"electrons_per_atom": 0.4, "centre_eV": -1.71, "lower_mark_eV": -5.0, "upper_mark_eV": -0.4}, "B 2p": {"electrons_per_atom": 0.8, "centre_eV": -4.46, "lower_mark_eV": -5.1, "upper_mark_eV": -3.4}, "H 1s": {"electrons_per_atom": 0.3, "centre_eV": -5.74, "lower_mark_eV": -6.6, "upper_mark_eV": -4.5}, "F 2p": {"electrons_per_atom": 5.5, "centre_eV": -2.02, "lower_mark_eV": -5.2, "upper_mark_eV": -0.4}}, "shares_within_0.3_eV_of_the_valence_band_top_percent": {"F 2p": 98, "the rest": 1}, "shares_within_0.3_eV_of_the_conduction_band_bottom_percent": {"H 1s": 9, "Ac 6d": 3, "F 2p": 2, "B 2p": 1, "the rest": 85}, "shares_of_the_highest_filled_state_percent": {"F 2p": 99, "Ac 5f": 1, "the rest": 1}, "shares_of_the_lowest_empty_state_percent": {"H 1s": 8, "Ac 6d": 2, "F 2p": 1, "the rest": 88}}, "ground_state": {"method": "r²SCAN", "program": "our DFT code", "energy_above_hull_meV_per_atom": 0, "magnetic_order": "none"}, "notes_on_the_results": {"notes": ["The rest of the states lies in shells that aren't named, such as most elements' outer s, or in no orbital, as between the atoms. At the conduction-band bottom it is so large that the named shells are a poor description. Most metals' empty p shells aren't projected on, so their neighbours' counts and shares take in part of that weight."]}, "run_times": {"this_property": ["Our DFT code, r²SCAN single point with density of states (28 atoms, 48 k-points, 504-point k-mesh for the density of states): 83 s on 16 vCPUs (Intel Xeon)."]}}